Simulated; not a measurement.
{"formula": "Mg3(OH)2F4", "space_group": "Pnnm", "property": "orbital make-up of the electronic states", "method": {"name": "r²SCAN, with Löwdin's projections of the states", "program": "our DFT code", "known_error": "In our tests on 61 crystals, our DFT code and VASP agreed within 0.05 eV on a centre and 1 point on a share nine times in ten, but another choice of orbitals often changes a share by 10 to 60% of itself, and typically moves a centre by 0.1 eV, or by 0.3 for an early metal's d and 0.7 for a metal's p."}, "notes": ["Our DFT code projects the states on free atoms' orbitals, made orthogonal by Löwdin's method, and our own script averages over energy, so counts and shares are approximate.", "A shell's centre is the mean energy of the middle 80% of its filled states, over all its element's atoms, and its marks are the means around their 10% and 90% points. Its count includes its share of the bonds, so a formally empty shell has one too.", "What a shell has below the lowest energy that is counted, as in the 2s bands of N, O and F, is left out, so its count can be short.", "Energies are from the valence-band top, and states are counted down to −12 eV. A shell may have gaps between its marks, so its centre is a mean and needn't be a level. Weight in a distant band can pull a mark far out, and the centre too.", "The shares of the highest filled and the lowest empty state are means over any states that are degenerate with them. Those within 0.3 eV can differ, since a flatter band nearby can outweigh that state.", "The remaining notes are on the crystal's structure and ground state.", "The gap in r²SCAN is typically 20 to 30% too narrow, by our tests."], "caution": "Some of these results are doubtful; see the notes after them.", "structure": {"cell": {"a": 4.59, "b": 5.222, "c": 8.684}, "sites": [["Mg", "2a", 0, 0, 0], ["Mg", "4f", 0, 0.5, 0.181], ["O", "4g", 0.2158, 0.3326, 0], ["H", "4g", 0.4238, 0.3116, 0], ["F", "8h", 0.2426, 0.8312, 0.1653]], "relaxed_in": "r²SCAN", "starting_structure": "a guess, made by putting other elements into another crystal's structure, and relaxing or resizing it with learned potentials"}, "values": {"filled_shells": {"O 2p": {"electrons_per_atom": 5.3, "centre_eV": -1.44, "lower_mark_eV": -5.0, "upper_mark_eV": -0.2}, "H 1s": {"electrons_per_atom": 0.3, "centre_eV": -4.5, "lower_mark_eV": -5.3, "upper_mark_eV": -2.9}, "F 2p": {"electrons_per_atom": 5.8, "centre_eV": -2.71, "lower_mark_eV": -3.9, "upper_mark_eV": -1.6}}, "shares_within_0.3_eV_of_the_valence_band_top_percent": {"O 2p": 87, "F 2p": 11, "the rest": 2}, "shares_within_0.3_eV_of_the_conduction_band_bottom_percent": {"H 1s": 10, "O 2p": 1, "F 2p": 1, "the rest": 87}, "shares_of_the_highest_filled_state_percent": {"O 2p": 89, "F 2p": 9, "the rest": 2}, "shares_of_the_lowest_empty_state_percent": {"H 1s": 10, "O 2p": 1, "the rest": 89}}, "ground_state": {"method": "r²SCAN", "program": "our DFT code", "energy_above_hull_meV_per_atom": 0, "magnetic_order": "none"}, "notes_on_the_results": {"notes": ["The rest of the states lies in shells that aren't named, such as most elements' outer s, or in no orbital, as between the atoms. At the conduction-band bottom it is so large that the named shells are a poor description. Most metals' empty p shells aren't projected on, so their neighbours' counts and shares take in part of that weight."]}, "run_times": {"this_property": ["Our DFT code, r²SCAN single point with density of states (22 atoms, 90 k-points, 924-point k-mesh for the density of states): 24 s on 16 vCPUs (Intel Xeon)."]}}